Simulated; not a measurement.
{"material": "amorphous La₆₀Si₃₅Y₅ oxide", "family": "silicate, aluminate and oxynitride glasses", "design": {"Al": 0, "Mg": 0, "Sr": 0, "La": 60, "Y": 5, "Sc": 0, "Ta": 0, "Ti": 0, "nitrogen": 0}, "nominal_atomic_percent": {"La": 22.43, "Si": 13.08, "Y": 1.87, "O": 62.62}, "method": "One small cell of this glass, which a learned potential quenched from the melt. r²SCAN in the DFT code relaxed the atoms without spin, in a cell whose volume the potential had set, and HSE06 was run on the result. A gap lies between a cell's highest filled and lowest empty levels at Γ, so tail and defect states count. The formation energy is from the elements' crystals and O₂ and N₂ molecules, with no correction. The quench is many orders of magnitude faster than any real melt's, and the glass has no hydrogen or pores, so a deposited film may be denser or lighter. This composition may crystallise or unmix when it is really melted.", "check_against_measurements": "None of these values has been checked against measurements.", "atoms_in_the_cell": {"La": 18, "O": 50, "Si": 10, "Y": 2}, "shows_crystalline_order": false, "formation_energy_ev_per_atom": -3.457, "r2scan_gap_ev": 4.126, "hse06_gap_ev": 5.261, "relaxation": {"converged": true, "steps": 21, "energy_change_ev": -0.239, "largest_force_left_ev_per_angstrom": 0.03}, "structure_from_the_learned_potential": {"cubic_cell_side_angstrom": 10.662, "positions_angstrom": {"La": [[9.645, 2.796, 5.357], [8.457, 9.974, 3.008], [10.209, 0.855, 0.287], [7.68, 8.289, 9.43], [6.673, 5.314, 7.069], [7.787, 6.014, 3.32], [8.679, 9.843, 6.214], [6.298, 1.646, 0.751], [0.834, 7.82, 8.656], [9.293, 4.688, 9.556], [5.366, 1.642, 4.649], [5.551, 5.558, 0.368], [2.143, 3.958, 0.06], [1.255, 5.223, 3.649], [5.061, 8.415, 4.843], [2.341, 4.9, 7.109], [2.961, 7.972, 1.434], [1.396, 10.027, 4.662]], "O": [[10.366, 3.354, 0.775], [5.598, 7.557, 7.267], [7.09, 9.749, 0.722], [4.844, 0.016, 6.253], [9.148, 7.63, 7.334], [8.93, 5.838, 5.355], [1.985, 9.029, 10.275], [10.366, 9.468, 1.518], [2.314, 1.458, 1.029], [5.598, 4.988, 2.757], [8.262, 1.905, 9.999], [7.527, 1.453, 5.665], [9.825, 7.391, 10.406], [10.074, 8.262, 4.911], [0.679, 6.972, 1.938], [3.412, 5.809, 4.392], [9.796, 9.985, 8.941], [4.67, 5.039, 8.471], [9.998, 0.444, 4.446], [5.017, 3.305, 10.338], [7.303, 8.862, 4.704], [5.004, 3.857, 5.192], [9.51, 4.106, 3.224], [0.717, 6.538, 6.377], [6.059, 10.531, 2.887], [3.018, 7.103, 8.016], [7.415, 5.988, 9.305], [5.974, 6.211, 4.899], [5.488, 7.974, 2.184], [4.445, 10.074, 0.862], [9.855, 1.266, 7.249], [3.106, 2.991, 8.558], [5.11, 7.592, 9.888], [0.982, 9.939, 7.069], [4.154, 9.398, 8.343], [5.048, 0.944, 9.001], [2.26, 3.515, 2.507], [0.892, 5.156, 9.072], [8.69, 7.643, 2.059], [4.591, 2.201, 2.353], [5.85, 3.003, 7.684], [3.263, 5.773, 0.785], [2.968, 8.714, 3.71], [1.091, 1.047, 9.153], [8.574, 3.806, 7.51], [1.012, 3.839, 5.48], [2.718, 1.156, 3.811], [8.565, 1.84, 2.073], [6.873, 10.148, 7.929], [7.924, 4.355, 1.173]], "Si": [[2.964, 2.024, 2.457], [4.448, 7.747, 8.409], [9.077, 3.386, 1.819], [4.674, 3.401, 8.723], [10.127, 7.842, 1.297], [0.179, 0.271, 8.068], [4.882, 5.138, 4.209], [9.882, 7.016, 5.965], [5.262, 10.498, 7.816], [5.733, 9.483, 1.639]], "Y": [[3.077, 0.209, 9.958], [7.659, 1.843, 7.938]]}}, "structure_relaxed_by_dft": {"cubic_cell_side_angstrom": 10.662, "positions_angstrom": {"La": [[9.651, 2.794, 5.456], [8.429, 9.914, 2.971], [0.08, 0.595, 0.509], [7.764, 8.28, 9.545], [6.533, 5.346, 7.094], [8.028, 5.813, 3.28], [8.642, 9.815, 6.195], [6.515, 1.822, 0.817], [0.784, 8.029, 8.678], [9.152, 4.377, 9.521], [5.302, 1.573, 4.612], [5.486, 5.722, 0.392], [2.047, 4.105, 0.195], [1.389, 5.261, 3.858], [5.018, 8.295, 4.675], [2.236, 4.906, 7.349], [2.817, 8.175, 1.421], [1.352, 10.039, 4.721]], "O": [[10.48, 3.18, 0.749], [5.117, 7.418, 7.041], [7.067, 9.8, 0.684], [4.825, 10.454, 6.13], [9.237, 7.606, 7.292], [9.316, 5.769, 5.243], [1.806, 9.522, 10.342], [10.57, 9.222, 1.792], [2.341, 1.568, 0.996], [5.763, 4.972, 2.665], [8.057, 2.206, 9.846], [7.414, 1.413, 5.599], [9.951, 7.458, 10.437], [10.136, 8.306, 4.901], [0.519, 6.629, 2.011], [3.662, 5.96, 4.227], [9.783, 10.07, 9.156], [4.514, 5.108, 8.614], [9.955, 0.42, 4.476], [5.172, 3.373, 10.381], [7.312, 8.841, 4.632], [5.063, 3.844, 5.07], [9.7, 3.874, 3.257], [0.907, 6.689, 6.385], [6.003, 10.522, 2.858], [2.858, 7.111, 8.494], [7.426, 5.965, 9.325], [6.216, 6.14, 4.815], [5.319, 8.07, 2.012], [4.42, 10.22, 0.72], [9.622, 1.255, 7.323], [3.139, 2.899, 8.827], [5.286, 7.695, 9.725], [0.803, 10.038, 7.155], [4.02, 9.412, 8.33], [5.206, 0.916, 8.71], [2.289, 3.569, 2.579], [0.771, 4.994, 9.081], [8.591, 7.577, 1.947], [4.595, 2.221, 2.365], [5.685, 3.166, 7.646], [3.248, 5.968, 0.79], [2.859, 8.717, 3.656], [0.995, 1.26, 9.116], [8.375, 3.788, 7.357], [1.071, 3.833, 5.638], [2.641, 1.139, 3.733], [8.755, 1.637, 1.995], [6.818, 9.841, 7.842], [8.058, 4.145, 1.28]], "Si": [[2.979, 2.079, 2.459], [4.327, 7.756, 8.418], [9.269, 3.195, 1.843], [4.65, 3.492, 8.841], [10.127, 7.68, 1.378], [0.023, 0.389, 8.169], [5.055, 5.139, 4.117], [10.037, 7.045, 5.943], [5.25, 10.31, 7.691], [5.661, 9.59, 1.535]], "Y": [[3.179, 0.513, 9.785], [7.37, 1.823, 7.86]]}}, "run_times": ["a learned potential's quench at 7 K/ps in LAMMPS, 4 melts to a run, 4 runs (396 to 401 atoms): 2,825 to 4,601 s each on 4 vCPUs (AMD EPYC).", "a learned potential's quench of 6 small cells in LAMMPS (80 atoms): 291 s on 4 vCPUs (AMD EPYC).", "r²SCAN relaxation, 6 runs (78 to 83 atoms): 31 to 263 s each on 16 vCPUs (AMD EPYC, Intel Xeon).", "r²SCAN single point, 6 runs (78 to 83 atoms): 7 to 16 s each on 16 vCPUs (AMD EPYC).", "HSE06 single point, 6 runs (78 to 83 atoms): 13 to 52 s each on 16 vCPUs (AMD EPYC, Intel Xeon)."]}